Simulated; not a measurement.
{"formula": "Sc8PdAu2", "space_group": "C2/m", "property": "plasma frequency and Fermi velocity", "method": {"name": "r²SCAN", "program": "The DFT code and BoltzTraP2 26.3.1", "known_error": "In our tests on 28 metals, its plasma frequencies missed the measured ones by 13% in the median and were mostly too high, most of all in the magnets Fe and FeSn, at 1.7 and 2.6 times the measured."}, "notes": ["BoltzTraP2 interpolated the bands from 900 irreducible k-points. The sums over the Fermi surface are at 300 K, without spin–orbit coupling. The plasma frequency is Drude's, unscreened. All electrons are taken to have one mean free path λ, which isn't calculated. Correlations that make electrons heavier are left out.", "These are the figures of the magnetic order that is given, and can change much with that order."], "caution": "The crystal's structure or ground state is in some doubt; see the notes after the results.", "values": {"plasma_frequency_eV": 1.07, "rms_fermi_velocity_1e5_m_per_s": 1.53, "resistivity_times_mean_free_path_1e-16_ohm_m2": 71.8, "lowest_plasma_frequency_eV": 0.84, "highest_plasma_frequency_eV": 1.17, "resistivity_times_mean_free_path_along_best_axis_1e-16_ohm_m2": 62.1, "resistivity_times_mean_free_path_along_worst_axis_1e-16_ohm_m2": 104}, "structure": {"cell": {"a": 16.133, "b": 4.792, "c": 6.447, "beta": 108.37}, "sites": [["Sc", "4i", 0.093, 0, 0.4489], ["Sc", "4i", 0.1639, 0, 0.9621], ["Sc", "4i", 0.3026, 0, 0.7009], ["Sc", "4i", 0.474, 0, 0.2226], ["Pd", "2a", 0, 0, 0], ["Au", "4i", 0.3163, 0, 0.2941]], "relaxed_in": "r²SCAN", "starting_structure": "a guess, made by putting other elements into a known structure and scaling its cell"}, "ground_state": {"method": "r²SCAN", "program": "dft", "energy_above_hull_meV_per_atom": 36, "magnetic_order": "antiferromagnetic", "kind_of_order_is_decided_in_this_method": false}, "notes_on_the_results": {"notes": ["The plasma frequency is 1.17 eV at 7° from c, 1.15 along b and 0.84 at 7° from the normal to the bc plane, with a root mean square of 1.07. On their own k-mesh, these sums have 0.40 states per eV and atom at the Fermi level.", "The resistivity times λ is 62.1 × 10⁻¹⁶ Ω m² along b, 62.4 at 3° from the normal to the ab plane and 104 at 3° from a, with a harmonic mean of 71.8.", "The remaining notes are on the crystal's structure and ground state.", "The magnetic order is undecided, since the lowest states are too close to rank with confidence. DFT often gives a metal weak moments that the real one lacks, so this one's may not be real."]}, "run_times": {"this_property": ["r²SCAN single point with band energies, 8 runs (22 atoms, 192 k-points, spin-polarised): from 87 s (bands at 52 k-points) to 5.3 min (bands at 450 k-points) on 16 vCPUs (Intel Xeon), summing to 31 min.", "BoltzTraP2, band interpolation and Boltzmann transport, 4 runs (22 atoms): from 3 s (26 bands, 52 irreducible k-points) to 7 s (30 bands, 900 irreducible k-points) on 4 vCPUs (Intel Xeon), summing to 18 s.", "Together these used 8.3 vCPU-hours."]}}